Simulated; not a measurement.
{"material": "Pnma NiSi(001) on I-42m Zr₃GeO₈(001)", "family": "metals on semiconductors and insulators", "design": {"substrate": "Zr3GeO8", "film": "NiSi", "fit": 1}, "method": "One abrupt interface between two stoichiometric slabs in vacuum, at 0 K, with the film strained to the substrate. Indices are on the axes of each space group's standard setting. Each crystal was relaxed beforehand in r²SCAN+rVV10 in VASP. The learned potential PET-MAD ranked its faces and endings, and with D3 chose the arrangement, and but for magnetic metals and some other magnets set the film's thinning and inner displacements and each slab's far face, which DFT holds as they are. r²SCAN+rVV10 in our DFT code (PAW, 480 eV, dipole correction) relaxed up to 6 Å on each side of the interface, and the same atoms of each slab alone, for up to three pairs of endings. The values are those of the pair with the highest work of separation less the cost of its two cuts, which is the potential's less what the bare slabs gain in DFT. Band edges are those of the unstrained bulk crystals in HSE06, plus any spin–orbit shift from r²SCAN in VASP, lined up by the atoms' potentials in each slab's middle, and followed to the interface along any field there.", "check_against_measurements": {"summary": "The barriers were compared with published measurements on 249 pairs, whatever face was measured and with a pair's two barriers related by its measured gap, and were 0.45 eV off for electrons and 0.53 for holes (root mean square), with the largest misses on wide gaps. Their differences between two substrates under one metal beat predicting none, though for electrons only narrowly without the gaps of over 5 eV, but those between two metals on one substrate didn't: they were 0.44 eV off against 0.38, though 70% of those measured at 0.2 eV or more had the right sign. The works were compared with those of 62 pairs, mostly from liquid drops on ceramics or glass and then raised by 28% (the median by which the solid metals' calculated surface energies exceed their liquids' measured surface tensions), and were 0.76 J/m² too high on average, most of all on nitrides, SiC and diamond, and their differences were worse than predicting none (1.04 against 0.54 J/m²). The dipole is unchecked. Where two metals' barriers were calculated to differ by 0.65 eV or more, the measured difference was typically a third of that, so a ranking of metals is the calculation's, and may not hold in real contacts. The 25 electron barriers that were calculated at 0.6 eV or less, with 1.5 eV or more for holes, were 0.5 eV too low on average. About a fifth of the library was added after this comparison: most of its magnets, ordered alloys and semimetals, every crystal of over 24 atoms, and those with Pr, Nd or a noble gas. Eleven electron barriers with those metals, seven of them Cr's, were then 0.77 eV off, or 0.43 without Cr on BN, which was 2.2 eV too low. Three more were stopped unfinished.", "properties": {"electron barrier": {"bar": "missed, with an error in a change of substrate of 0.63 eV, against a bar of 0.40 and 1.31 for predicting no change", "least_change_taken_as_resolved": "0.65 eV"}, "hole barrier": {"bar": "missed, with an error in a change of substrate of 0.80 eV, against a bar of 0.40 and 1.71 for predicting no change", "least_change_taken_as_resolved": "0.8 eV"}}, "failed": {"a barrier's change between two metals on one substrate": "an error of 0.44 eV, against a bar of 0.40 and 0.38 for predicting no change", "work of separation": "an error in a change of 1.04 J/m², against a bar of 0.45 and 0.54 for predicting no change"}}, "known_limit": "Against measurements of liquid metals on crystals with a gap, this method's works of separation did worse than predicting no change. They are those of ideal, clean faces, and can be many times the measured ones, above all on diamond, SiC and nitrides. Our DFT code often warns that a k-mesh, which is shifted off Γ, lacks the crystal's symmetry. For 107 bulk crystals with that warning, the HSE06 gaps were within 0.1 eV of VASP's. Its effect on the slabs is untested.", "warnings": ["Nothing tests how far the two crystals would react in time, or whether this interface could be grown. Other faces, endings or oxygen contents can give very different values."], "caution": "Some of these results are doubtful; see the notes after them.", "substrate": {"formula": "Zr3GeO8", "space_group": "I-42m", "lattice_lengths_A": [5.009, 5.009, 10.454], "face": "(001)", "cells_in_the_ending": 1, "outer_planes_before_relaxing": "O₂, ZrGe at 0.9 Å, O₂ at 1.9 Å, O₂ at 2.6 Å", "on_the_relaxed_bare_face": "each element's outermost atom lies at a depth of 0.0 Å for O, 0.7 Å for Ge and 0.9 Å for Zr", "hse06_gap_eV": 5.72, "r2scan_rvv10_gap_without_spin_orbit_coupling_eV": 4.58, "spin_orbit_coupling_included": true, "bare_ionisation_energy_eV": 8.66, "bare_electron_affinity_eV": 2.94}, "film": {"formula": "NiSi", "space_group": "Pnma", "lattice_lengths_A": [5.109, 3.329, 5.567], "face": "(001)", "cells_in_the_ending": 1, "outer_planes_before_relaxing": "Si, Ni at 0.6 Å, Ni at 1.3 Å, Si at 1.9 Å", "on_the_relaxed_bare_face": "each element's outermost atom lies at a depth of 0.0 Å for Si and 0.7 Å for Ni", "note": "The lattice lengths are the unstrained crystal's, and the bare levels the strained film's.", "bare_work_function_eV": 4.56}, "fit": "3 cells of NiSi(001) on 2 of Zr₃GeO₈(001), with [100] along [100], in 50.2 Å² and 156 atoms; the film is strained by +0.3% and −2.0% in the plane and +1.0% along its normal", "values": {"electron_barrier_eV": 0.85, "hole_barrier_eV": 4.87, "work_of_separation_J_per_m2": 1.82, "shortest_distance_across_A": 1.64, "interface_dipole_eV": 0.77}, "standard_errors": {}, "definitions": {"electron_barrier_eV": "The substrate's conduction edge less the Fermi level.", "hole_barrier_eV": "The Fermi level less the substrate's valence edge.", "work_of_separation_J_per_m2": "The energy to part the interface into two relaxed slabs, with the film still strained.", "shortest_distance_across_A": "The shortest distance between an atom of the substrate and one of the film.", "interface_dipole_eV": "How far joining raises the film's levels against the substrate's, from where a common vacuum level puts them."}, "search": ["the learned potential PET-MAD, with D3's dispersion, relaxed 32 placings of 2 pairs of endings, and has a work of separation of 2.09 J/m² for this one", "Zr₃GeO₈ ends, before relaxing and in one cell of its face, in O₂, ZrGe at 0.9 Å, O₂ at 1.9 Å, O₂ at 2.6 Å", "NiSi ends, before relaxing and in one cell of its face, in Si, Ni at 0.6 Å, Ni at 1.3 Å, Si at 1.9 Å"], "other_endings": ["in the same DFT with Zr₃GeO₈ ending in O₂, Zr₂ at 1.0 Å, O₂ at 1.9 Å, O₂ at 2.6 Å, which ranks 0.28 J/m² behind: electron barrier 1.10 eV, hole barrier 4.61 eV, dipole +0.35 eV and work of separation 1.54 J/m², with a bare ionisation energy of 8.82 eV for Zr₃GeO₈ and Si–O nearest across (its joined cell's furthest atom, of O, moved 0.66 Å)"], "bonding": "shortest distance across 1.64 Å (Si–O, the film's atom first); contacts within 1.17 times their covalent radii and 0.7 Å of both atoms' shortest: Si–O 4.0 per nm² at 1.64–1.78 Å, Ni–O 2.0 per nm² at 2.15 Å, Si–Ge 2.0 per nm² at 2.43 Å", "structure": {"cell_A": [[5.009, 0.0, 0.0], [0.0, 10.018, 0.0], [0.0, 0.0, 48.0]], "symbols": "O O Zr Zr O O O O Zr Ge O O O O Zr Zr O O O O Zr Ge O O O O Zr Zr O O O O Zr Ge O O O O Zr Zr O O O O Zr Ge O O O O Zr Zr O O O O Zr Ge O O O O Zr Zr O O O O Zr Ge O O O O Zr Zr O O O O Zr Ge O O O O Zr Zr O O O O Zr Ge O O Si Ni Ni Si Si Ni Ni Si Si Ni Ni Si Si Ni Ni Si Si Ni Ni Si Si Ni Ni Si Si Ni Ni Si Si Ni Ni Si Si Ni Ni Si Si Ni Ni Si Si Ni Ni Si Si Ni Ni Si Si Ni Ni Si Si Ni Ni Si Si Ni Ni Si", "substrate_atoms": 96, "positions_from_the_learned_potential_A": [[1.16, 1.18, 6.68], [3.84, 3.85, 6.68], [5.0, 2.51, 7.64], [2.5, 0.01, 7.64], [3.5, 1.51, 8.53], [1.5, 3.51, 8.53], [1.07, 1.08, 9.36], [3.94, 3.93, 9.36], [2.5, 2.51, 10.24], [5.01, 0.0, 10.27], [1.08, 3.93, 11.18], [3.93, 1.08, 11.18], [3.49, 3.49, 11.92], [1.52, 1.52, 11.92], [2.5, 0.0, 12.88], [0.0, 2.5, 12.88], [0.99, 4.02, 13.83], [4.02, 0.99, 13.83], [3.57, 3.57, 14.55], [1.44, 1.44, 14.55], [0.0, 0.0, 15.49], [2.5, 2.5, 15.49], [3.57, 1.44, 16.43], [1.44, 3.57, 16.43], [0.99, 0.99, 17.15], [4.02, 4.02, 17.15], [0.0, 2.5, 18.1], [2.5, 0.0, 18.1], [3.49, 1.52, 19.05], [1.52, 3.49, 19.05], [1.07, 1.07, 19.78], [3.94, 3.94, 19.78], [2.5, 2.5, 20.72], [0.0, 0.0, 20.72], [1.04, 3.94, 21.68], [3.93, 1.05, 21.68], [3.48, 3.48, 22.41], [1.5, 1.5, 22.34], [2.4, 0.0, 23.28], [0.0, 2.5, 23.28], [1.2, 3.86, 24.25], [3.95, 0.94, 24.26], [3.78, 3.46, 25.08], [1.43, 1.36, 24.97], [4.93, 9.98, 25.85], [2.66, 2.3, 25.84], [3.72, 1.37, 26.9], [1.62, 3.39, 26.89], [1.16, 6.19, 6.68], [3.84, 8.86, 6.68], [5.0, 7.52, 7.64], [2.5, 5.02, 7.64], [3.5, 6.52, 8.53], [1.5, 8.52, 8.53], [1.07, 6.09, 9.36], [3.94, 8.94, 9.36], [2.5, 7.51, 10.24], [5.01, 5.01, 10.27], [1.08, 8.94, 11.18], [3.93, 6.09, 11.18], [3.49, 8.5, 11.92], [1.52, 6.53, 11.92], [2.5, 5.01, 12.88], [0.0, 7.51, 12.88], [0.99, 9.03, 13.83], [4.02, 5.99, 13.83], [3.57, 8.58, 14.55], [1.44, 6.44, 14.55], [0.0, 5.01, 15.49], [2.5, 7.51, 15.49], [3.57, 6.44, 16.43], [1.44, 8.58, 16.43], [0.99, 5.99, 17.15], [4.02, 9.03, 17.15], [0.0, 7.51, 18.1], [2.5, 5.01, 18.1], [3.49, 6.53, 19.05], [1.52, 8.5, 19.05], [1.07, 6.08, 19.78], [3.94, 8.95, 19.78], [2.5, 7.51, 20.72], [0.0, 5.01, 20.72], [1.05, 8.94, 21.7], [3.96, 6.08, 21.69], [3.47, 8.47, 22.5], [1.56, 6.53, 22.46], [2.6, 5.04, 23.36], [0.01, 7.49, 23.33], [1.05, 8.9, 24.37], [4.27, 5.88, 24.29], [3.73, 8.32, 25.57], [1.76, 6.15, 25.3], [0.25, 4.83, 25.87], [2.77, 7.11, 26.52], [3.98, 5.8, 27.02], [1.24, 9.87, 27.27], [4.57, 0.18, 41.32], [1.03, 8.53, 40.88], [3.57, 8.53, 40.23], [2.05, 0.18, 39.75], [0.23, 8.53, 38.72], [3.69, 0.18, 38.15], [1.2, 0.18, 37.5], [2.76, 8.53, 36.9], [4.56, 0.18, 35.97], [1.11, 8.53, 35.37], [3.62, 8.53, 34.7], [2.05, 0.18, 34.1], [0.25, 8.5, 33.12], [3.72, 0.23, 32.6], [1.2, 0.23, 31.97], [2.72, 8.52, 31.51], [4.59, 0.26, 30.4], [1.02, 8.52, 30.08], [3.49, 8.66, 29.38], [1.83, 0.1, 28.77], [4.57, 3.52, 41.32], [1.03, 1.85, 40.88], [3.57, 1.85, 40.23], [2.05, 3.52, 39.75], [0.23, 1.85, 38.72], [3.69, 3.52, 38.15], [1.2, 3.52, 37.5], [2.76, 1.85, 36.9], [4.56, 3.52, 35.97], [1.11, 1.85, 35.37], [3.62, 1.85, 34.7], [2.05, 3.52, 34.1], [0.25, 1.91, 33.18], [3.69, 3.55, 32.51], [1.17, 3.56, 31.88], [2.76, 1.88, 31.31], [4.54, 3.5, 30.21], [1.08, 1.89, 29.88], [3.49, 1.71, 29.07], [2.02, 3.47, 28.6], [4.57, 6.86, 41.32], [1.03, 5.19, 40.88], [3.57, 5.19, 40.23], [2.05, 6.86, 39.75], [0.23, 5.19, 38.72], [3.69, 6.86, 38.15], [1.2, 6.86, 37.5], [2.76, 5.19, 36.9], [4.56, 6.86, 35.97], [1.11, 5.19, 35.37], [3.62, 5.19, 34.7], [2.05, 6.86, 34.1], [0.26, 5.15, 33.2], [3.7, 6.77, 32.55], [1.17, 6.77, 31.93], [2.75, 5.16, 31.2], [4.53, 6.83, 30.28], [1.07, 5.17, 29.7], [3.55, 5.18, 29.02], [2.02, 7.0, 28.82]], "relaxed_positions_A": [[1.16, 1.18, 6.68], [3.84, 3.85, 6.68], [5.0, 2.51, 7.64], [2.5, 0.01, 7.64], [3.5, 1.51, 8.53], [1.5, 3.51, 8.53], [1.07, 1.08, 9.36], [3.94, 3.93, 9.36], [2.5, 2.51, 10.24], [5.01, 0.0, 10.27], [1.08, 3.93, 11.18], [3.93, 1.08, 11.18], [3.49, 3.49, 11.92], [1.52, 1.52, 11.92], [2.5, 0.0, 12.88], [0.0, 2.5, 12.88], [0.99, 4.02, 13.83], [4.02, 0.99, 13.83], [3.57, 3.57, 14.55], [1.44, 1.44, 14.55], [0.0, 0.0, 15.49], [2.5, 2.5, 15.49], [3.57, 1.44, 16.43], [1.44, 3.57, 16.43], [0.99, 0.99, 17.15], [4.02, 4.02, 17.15], [0.0, 2.5, 18.1], [2.5, 0.0, 18.1], [3.49, 1.52, 19.05], [1.52, 3.49, 19.05], [1.07, 1.07, 19.78], [3.94, 3.94, 19.78], [2.5, 2.5, 20.72], [0.0, 0.0, 20.72], [1.05, 3.94, 21.65], [3.91, 1.05, 21.62], [3.48, 3.47, 22.4], [1.48, 1.5, 22.32], [2.43, 0.02, 23.27], [0.01, 2.52, 23.31], [1.21, 3.86, 24.24], [4.01, 0.91, 24.2], [3.81, 3.43, 25.07], [1.47, 1.38, 24.94], [4.95, 9.96, 25.85], [2.67, 2.31, 25.85], [3.76, 1.36, 26.85], [1.65, 3.39, 26.89], [1.16, 6.19, 6.68], [3.84, 8.86, 6.68], [5.0, 7.52, 7.64], [2.5, 5.02, 7.64], [3.5, 6.52, 8.53], [1.5, 8.52, 8.53], [1.07, 6.09, 9.36], [3.94, 8.94, 9.36], [2.5, 7.51, 10.24], [5.01, 5.01, 10.27], [1.08, 8.94, 11.18], [3.93, 6.09, 11.18], [3.49, 8.5, 11.92], [1.52, 6.53, 11.92], [2.5, 5.01, 12.88], [0.0, 7.51, 12.88], [0.99, 9.03, 13.83], [4.02, 5.99, 13.83], [3.57, 8.58, 14.55], [1.44, 6.44, 14.55], [0.0, 5.01, 15.49], [2.5, 7.51, 15.49], [3.57, 6.44, 16.43], [1.44, 8.58, 16.43], [0.99, 5.99, 17.15], [4.02, 9.03, 17.15], [0.0, 7.51, 18.1], [2.5, 5.01, 18.1], [3.49, 6.53, 19.05], [1.52, 8.5, 19.05], [1.07, 6.08, 19.78], [3.94, 8.95, 19.78], [2.5, 7.51, 20.72], [0.0, 5.01, 20.72], [1.07, 8.96, 21.66], [3.93, 6.08, 21.64], [3.49, 8.47, 22.47], [1.54, 6.54, 22.43], [2.59, 5.07, 23.36], [0.01, 7.5, 23.4], [1.11, 8.92, 24.34], [4.29, 5.82, 24.23], [3.84, 8.26, 25.38], [1.75, 6.18, 25.19], [0.29, 4.85, 25.9], [2.78, 7.15, 26.45], [3.92, 5.78, 26.93], [1.33, 9.87, 27.17], [4.57, 0.16, 41.29], [1.02, 8.51, 40.85], [3.57, 8.51, 40.2], [2.05, 0.16, 39.72], [0.23, 8.51, 38.69], [3.69, 0.16, 38.12], [1.2, 0.16, 37.48], [2.76, 8.51, 36.87], [4.56, 0.16, 35.94], [1.11, 8.51, 35.34], [3.61, 8.51, 34.67], [2.05, 0.16, 34.07], [0.25, 8.48, 33.09], [3.72, 0.21, 32.57], [1.2, 0.2, 31.93], [2.75, 8.5, 31.44], [4.59, 0.2, 30.36], [1.03, 8.5, 30.04], [3.52, 8.6, 29.31], [1.87, 0.04, 28.72], [4.57, 3.5, 41.29], [1.02, 1.83, 40.85], [3.57, 1.83, 40.2], [2.05, 3.5, 39.72], [0.23, 1.83, 38.69], [3.69, 3.5, 38.12], [1.2, 3.5, 37.48], [2.76, 1.83, 36.87], [4.56, 3.5, 35.94], [1.11, 1.83, 35.34], [3.61, 1.83, 34.67], [2.05, 3.5, 34.07], [0.26, 1.89, 33.13], [3.68, 3.53, 32.46], [1.17, 3.53, 31.82], [2.76, 1.85, 31.26], [4.55, 3.48, 30.1], [1.09, 1.83, 29.82], [3.51, 1.67, 29.04], [2.02, 3.46, 28.62], [4.57, 6.84, 41.29], [1.02, 5.17, 40.85], [3.57, 5.17, 40.2], [2.05, 6.84, 39.72], [0.23, 5.17, 38.69], [3.69, 6.84, 38.12], [1.2, 6.84, 37.48], [2.76, 5.17, 36.87], [4.56, 6.84, 35.94], [1.11, 5.17, 35.34], [3.61, 5.17, 34.67], [2.05, 6.84, 34.07], [0.26, 5.13, 33.16], [3.7, 6.76, 32.53], [1.17, 6.75, 31.89], [2.76, 5.16, 31.16], [4.53, 6.82, 30.26], [1.07, 5.17, 29.66], [3.54, 5.2, 28.97], [1.97, 7.0, 28.74]], "largest_force_eV_per_A": 0.075}, "notes_on_the_results": {"warnings": ["The joined cell has rearranged, moving an atom of O in Zr₃GeO₈ by 1.3 Å, and another search could end elsewhere.", "The crystals have begun to react or mix, and the values include that. These atoms have lost at least half of their shortest bonds to their own crystal, and are bonded to the other: 1 O of Zr₃GeO₈ (from Ge to Si)."]}, "run_times": ["structure search with the learned potential PET-MAD and D3 (156 atoms): 553 s on 16 vCPUs (AMD EPYC).", "r²SCAN+rVV10 potentials and edges of a bulk crystal in our DFT code (12 atoms): 9 s on 16 vCPUs (Intel Xeon).", "HSE06 band edges of a bulk crystal in our DFT code (12 atoms): 13 s on 16 vCPUs (AMD EPYC).", "r²SCAN+rVV10 relaxation of a slab in our DFT code, 5 runs (60 to 156 atoms): 55 to 941 s each on 16 vCPUs (AMD EPYC, Intel Xeon).", "r²SCAN+rVV10 single point of a slab in our DFT code, 5 runs (60 to 156 atoms): 82 to 730 s each on 16 vCPUs (Intel Xeon)."]}